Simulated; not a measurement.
{"series": "Pairs of Mg on a site of In with a defect on a site of O in bixbyite In2O3, at the charge +2", "what_changes": "the partner", "about": "These values are gathered from the members' own records, and the series may have further members that aren't given here. A pair of members is compared in the methods that have both. The methods disagree on it if two put it in opposite orders, each by more than any stated margin, and it's otherwise too close to tell if one is within that margin. Signs are counted likewise. A percentage is null where the mean size is within the margin. Agreement between methods doesn't show that they're right.", "quantities": [{"quantity": "the relaxation volume with the Fermi level tied to the conduction band's edge, in Å³", "methods_and_checks": ["Plane-wave PAW DFT, from supercells' stresses, with each method on its own lattice. Against measurements, and as a share of their mean size, HSE06 missed the volumes of 12 dopants in Si, Ge, GaAs and diamond by 20% on average, the pressure shifts of 16 levels in Si, Ge, GaAs and InP by 19%, and the traceless dipoles of 6 defects in Si and diamond by 26%, with every clear sign right. Most of those levels' shifts are largely the band's own. No other host was checked, and so no oxide or nitride."], "members": [{"member": "N on a site of O", "HSE06": 16.6, "DD-r²SCAN": 15.5, "r²SCAN": 15.2}, {"member": "a vacancy of O", "HSE06": 10.9, "DD-r²SCAN": 11.1, "HSEsol": 9.8}], "agreement": {"margin": 0.7, "all methods": {"on_each_member's_sign": {"agree": 2, "disagree": 0}, "on_each_pair's_order": {"agree": 1, "disagree": 0}}, "DD-r²SCAN against HSE06": {"on_each_member's_sign": {"agree": 2, "disagree": 0}, "on_each_pair's_order": {"agree": 1, "disagree": 0}, "mean_difference": -0.45, "mean_absolute_difference_as_percent_of_the_mean_size": 4.7, "mean_absolute_difference_in_changes_between_members_as_percent_of_their_mean_size": 22.8}}}]}